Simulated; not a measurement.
{"formula": "VSe2", "space_group": "R3m", "property": "magnetic ground state among collinear orders", "method": {"name": "r²SCAN+rVV10", "program": "dft", "known_error": "On insulators without a U in our tests, it told rightly whether a magnet has a net moment or is an antiferromagnet in 124 of 135, missed measured ordered moments by 0.4 μB on average, and gave an order to 9 of 22 that really have none. Its competing phases and elements may have used one too. Put on one zero, their energies agreed within 0.13 meV per atom in nine of ten, but about one magnetic run in fifty ended in another state."}, "notes": ["The moments are spins alone, and a site's is that within a sphere whose radius is about 0.4 of its atom's shortest bond.", "A label such as Se1 counts that element's sites, in the structure's order.", "Without a U, the gap in r²SCAN+rVV10 of a compound with moments on an open d shell can be several times too narrow."], "caution": "Some of these results are doubtful; see the notes after them.", "structure": {"cell": {"a": 3.336, "c": 19.167}, "sites": [["V", "3a", 0, 0, 0], ["Se", "3a", 0, 0, 0.2509], ["Se", "3a", 0, 0, 0.416]], "relaxed_in": "r²SCAN+rVV10", "starting_structure": "a guess, made by putting other elements into another crystal's structure, and relaxing or resizing it with learned potentials"}, "values": {"magnetic_order": "antiferromagnetic", "kind_of_order_is_decided_in_this_method": false, "net_moment_μB_per_formula_unit": 0.0, "site_moments_μB": {"V": [1.05, -1.05], "Se1": [0.09, -0.09], "Se2": [0.09, -0.09]}, "list_of_orders": [{"order": "the ground state's order (spins opposed in none of the V–V pairs at 3.34 Å and half at 6.67 Å)", "energy_meV_per_magnetic_atom": -0.9}, {"order": "spins opposed in none of the V–V pairs at 3.34 Å and 1/4 at 6.67 Å", "energy_meV_per_magnetic_atom": -0.6}, {"order": "parallel spins", "energy_meV_per_magnetic_atom": 0}, {"order": "spins opposed in 1/3 of the V–V pairs at 3.34 Å and 3/4 at 6.67 Å (0.4 to 1.1 μB on V)", "energy_meV_per_magnetic_atom": 49}]}, "ground_state": {"method": "r²SCAN+rVV10", "program": "dft", "energy_above_hull_meV_per_atom": 5}, "notes_on_the_results": {"notes": ["By their coarse meshes of k-points, the list's energies can be several meV off.", "The magnetic order is undecided, since the lowest states are too close to rank with confidence. One of them has a net moment of 1.0 μB per formula unit, and the values are for another. Spins are parallel out to 5.78 Å, and opposed in half of the V–V pairs at 6.67 Å and in all at 7.46 Å. The spins form alternating (001) layers, 6.4 Å apart.", "This is the lowest state found from 13 collinear starts. The list's distances and energies, per V, are from rougher runs with fewer k-points, on the structure relaxed from parallel spins. With the full k-points, and relaxed only where that promised a gain, this state lies 0.9 meV per V below parallel spins. Relaxing this order promised next to no gain, so its structure is the one to which the parallel start relaxed. The gap depends on the order: in r²SCAN+rVV10 and on the same k-points, another state, with a net moment of 1.0 μB per formula unit, has a gap that is 0.11 eV narrower. The list leaves out further states, from +118 up."]}}